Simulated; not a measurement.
{"property": "local vibrational modes of a defect", "host": "orthorhombic Si₂N₂O", "formula": "Si2N2O", "defect": "O on a site of N", "symbol": "O_N", "charge": "-1", "space_group_of_the_host": "Cmc2_1", "series": ["Local modes of an atom on a site of N in orthorhombic Si₂N₂O", "Local modes of O_N in orthorhombic Si₂N₂O, by charge", "Local modes of O_N(-1) across hosts"], "method": "Every value is calculated by DFT, and not measured, in the plane-wave PAW program VASP 6.6.1, and is in the meta-GGA r²SCAN unless it's under another method's name. The cell has 80 sites, on the lattice of r²SCAN in our DFT code, with one mean-value k-point, a cutoff of 500 eV and the PAW files N_GW_new, O_GW_new and Si. Its charge has a uniform background, and its forces no correction for that. Each run began with a rough one in PBEsol, from neutral atoms, whose mismatch in charge can set off a BRMIX warning there. The form and spin that it starts from were the lowest at this charge in HSE06, in a search of many sites, shapes and spins in our DFT code, on an earlier build, in which this charge is stable for some Fermi levels. That leaves out states whose carrier spreads into the host's bands. Such a search misses a lower form in about 4% of cases. r²SCAN relaxed that start, and moved the light atom (O#1) by ±0.02 Å along three axes. The other force constants began as the perfect supercell's in r²SCAN, with guessed springs for new bonds. Those that a local mode needs were then calculated, by further moves along it, until at least 95% of it lay along calculated moves. That analysis is by our own code. To compare methods, the screened hybrid HSE06 and the GGAs PBEsol and RPBE were each set to relax the defect in that cell, and to move one light atom there along its stiffest axis. As a check, r²SCAN did the same in a larger cell, of 160 sites. All keep that one lattice. Each method's own would change its values. There is no dispersion term, spin–orbit coupling, temperature or zero-point expansion of the lattice.", "lab_check": "For modes of heavier atoms, r²SCAN passed a check against 45 measured lines in semiconductors, with none in an oxide. It found no mode for one. Its harmonic values of the rest were 2.0% off on average and 9% at worst, and its changes between defects in one host were 8% off, with the right sign in 269 of the 270 that were over 3%. HSE06 was about 2% off, and PBEsol and RPBE 3 to 4% too low. Over both H and heavier atoms, 45 isotope shifts were 4.6% off. Most of the measured lines were read in abstracts, reviews and tables, and no mode in a gap of the host's bands was among them.", "known_error": "In 95 defects in oxides, nitrides and other crystals with wide gaps, a cell of about twice this size changed local modes by 0.5% on average and 2.6% at most, but for one that relaxed otherwise. A 2×2×2 k-mesh changed those of about 120 defects by 0.2% on average and 3% at most. Harder PAW files at 950 eV changed 115 defects' modes by 0.5% on average and 7% at most. Moving every atom changed three defects' by at most 0.2%. A mode near a band's edge can count as local in one cell and not in another, and one can be missed if it's weakly localised, above all in a gap, or if it lies mostly on a displaced neighbour. Under 1,000 cm⁻¹ HSE06's values, which come from its forces, are now and then rough. ", "definitions": "A local mode here lies outside the perfect crystal's phonon bands (over 1% above their top, or in a gap and 2.5% clear of them), and has at least 30% of its kinetic energy on the light atoms and their neighbours. The defect's other atoms may have modes of their own, which are given apart, and only where they were calculated and lie over 2% above the bands. The point group is that of the atoms within about 3 Å of the defect, to 0.05 Å. Modes that it makes degenerate are given as one, at their mean, since the cell's shape and its k-points can split them, and can lower the point group too. Wavenumbers are harmonic unless they're called anharmonic, and are for each element's commonest isotope. Whether a mode shows in infrared absorption or Raman scattering isn't calculated. A light atom's force constants and own wavenumbers are with every other atom held, along its three principal axes, and aren't lines of a spectrum. Its quartiles are those of the wavenumbers among which its kinetic energy along that axis is shared once all atoms move. Inside the host's bands these are rough, since they rest mostly on the perfect crystal's force constants, and are no sharp lines. A small v is a vacancy.", "structure_in_r²SCAN": {"shape": "One O lies between the sites, with 2 Si at 1.58 to 1.71 Å. A 3-fold site of N is empty, 1.27 Å from the O. Of the host's other atoms, these have drawn together: Si–Si from 2.96 to 2.48 Å.", "point_group": "C1", "atoms_Å": {"O#1": "0.000 0.000 0.000", "Si#2": "-0.376 1.230 -0.927", "Si#3": "-0.745 -0.859 1.273", "O#4": "1.122 1.849 -1.069"}, "largest_force_left_eV/Å": 0.003}, "electrons_in_r²SCAN": {"net_spin_μB": 0, "least_gap_within_one_spin_at_the_k_point_eV": 4.62, "energies_of_other_net_spins_above_it_unrelaxed_eV": {"2 μB": 3.88}}, "top_of_the_host's_phonon_bands_in_r²SCAN": "1209 cm⁻¹, from the force constants of a perfect cell of 160 sites. Those lack the long-range field of the longest longitudinal optical waves, which may lie higher, or in a gap. Without that field a gap among the optical bands can also close, and a mode in it then isn't listed.", "local_modes": "In r²SCAN none was found about O#1, whose motion is shared among the host's own modes, or only weakly localised.", "light_atoms_in_r²SCAN": [{"atom": "O#1", "neighbours_Å": {"Si#2": 1.585, "Si#3": 1.707}, "angle_between_them_°": 136, "principal_axes": [{"axis": "-0.01 -0.74 0.67", "force_constant_eV/Å²": 54.5, "own_wavenumber_cm⁻¹": 962, "quartiles_cm⁻¹": [730, 1030, 1140]}, {"axis": "0.97 -0.16 -0.16", "force_constant_eV/Å²": 12.7, "own_wavenumber_cm⁻¹": 464, "quartiles_cm⁻¹": [260, 400, 580]}, {"axis": "0.23 0.65 0.73", "force_constant_eV/Å²": 5.64, "own_wavenumber_cm⁻¹": 310, "quartiles_cm⁻¹": [180, 240, 340]}]}], "own_wavenumber_of_O#1_along_its_stiffest_axis": {"by_method_cm⁻¹": {"r²SCAN": 962, "HSE06": 973, "PBEsol": 925, "RPBE": 917, "r²SCAN in the larger cell": 963}, "methods'_range_as_%_of_their_mean": 5.9}, "bonds_by_method_Å": {"O#1–Si#2": {"r²SCAN": 1.585, "HSE06": 1.582, "PBEsol": 1.597, "RPBE": 1.6, "r²SCAN in the larger cell": 1.586}}, "host_crystal": {"primitive_cell_Å": ["0.0000 0.0000 4.8559", "4.4423 2.7505 0.0000", "-4.4423 2.7505 0.0000"], "supercell_matrices": {"80 sites": [[0, 2, 0], [1, -1, -2], [-2, 1, 0]]}}, "run_times": ["r²SCAN relaxation, force constants and local modes, in VASP, in the small cell (80 atoms): 1,153 s on 16 vCPUs (AMD EPYC).", "HSE06 relaxation and displacements, in VASP, in the small cell (80 atoms): 952 s on 32 vCPUs (AMD EPYC).", "PBEsol relaxation and displacements, in VASP, in the small cell (80 atoms): 413 s on 16 vCPUs (AMD EPYC).", "RPBE relaxation and displacements, in VASP, in the small cell (80 atoms): 399 s on 16 vCPUs (AMD EPYC).", "r²SCAN relaxation and displacements, in VASP, in the main cell (160 atoms): 2,038 s on 16 vCPUs (AMD EPYC).", "r²SCAN single point at another spin, in VASP, in the small cell (80 atoms): 124 s on 16 vCPUs (AMD EPYC)."]}